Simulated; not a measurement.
{"property": "segregation of a dopant, solute or vacancy to a planar fault", "host": "GaSb", "host_structure": "zinc-blende", "fault": "coherent twin boundary on (1 1 1)", "guest": "Y on a site of Ga, neutral", "series": ["Guests on sites of Ga at the coherent twin boundary on (1 1 1) in zinc-blende GaSb"], "definition": "A segregation energy is that of the cell with the guest at a site, less that with it at the reference, 8.4 Å from the fault's middle. A negative one means that the fault binds the guest. The twin is a rotated one, which keeps the crystal's polarity. The record is for this charge alone, which needn't be the stable one.", "method": "r²SCAN, with plane waves and PAW, in a fixed periodic cell of 240 sites, in which the faults lie 18 Å apart and the guest 15.0 Å from its images. The learned potential PET-MAD, which knows no charge, relaxed 20 starts, with the guest or its neighbours pushed off each site. r²SCAN relaxed every atom, from each ideal site, shaken and without symmetry. The plane waves faded out smoothly about a cutoff of 360 eV, with Gaussian smearing of 0.01 eV, and energies are taken to zero width. The k-mesh was 2×2×1, shifted off Γ. The DFT code's search for lower electronic states ran on each final structure, and included magnetic ones. HSE06 and PBEsol repeated the main sites as single points on r²SCAN's structures, at 300 and 300 eV. The structures were scaled by 0.997 for PBEsol, which brings the pure host to that functional's own volume. There is no spin–orbit coupling, and no vibration or temperature. Neighbours are listed out to 3.24 Å, or to 1.22 times the nearest one's distance if that is more.", "known_errors": "No segregation energy has been checked against a measurement. Wider or longer cells moved ten guests' energies by 0.003 eV (3%) on average, and at most by 0.019. A search with about three times the starts, and harder shakes, changed one of 32 cases drawn at random by over 0.01 eV: an interstitial H, by 0.08. None of those guests had a lone pair.", "segregation_energy_on_the_site_nearest_the_fault's_middle_eV": {"r2SCAN": -0.083, "HSE06": -0.072, "PBEsol": -0.087}, "agreement": "The methods agree on the sign. They span 0.015, or 19% of their mean size.", "lowest_site_near_the_fault": {"height_ang": 2.22, "segregation_energy_eV": {"r2SCAN": -0.104, "HSE06": -0.091, "PBEsol": -0.103}}, "sites": [{"height_ang": -1.34, "segregation_energy_eV": {"r2SCAN": -0.083, "HSE06": -0.072, "PBEsol": -0.087}, "r2SCAN": {"without_the_guest": {"stacking": "hexagonal", "neighbours_ang": "3 Sb at 2.657, 1 Sb at 2.672", "bader_charge_e": 0.38}, "neighbours_ang": "1 Sb at 2.925, 3 Sb at 2.931", "move_off_the_site_ang": 0.04, "bader_charge_e": 1.71, "gap_on_a_mesh_that_misses_the_band_edges_eV": 1.13}}, {"height_ang": 2.22, "segregation_energy_eV": {"r2SCAN": -0.104, "HSE06": -0.091, "PBEsol": -0.103}, "r2SCAN": {"without_the_guest": {"stacking": "cubic", "neighbours_ang": "4 Sb at 2.655", "bader_charge_e": 0.38}, "neighbours_ang": "3 Sb at 2.930, 1 Sb at 2.962", "move_off_the_site_ang": 0.15, "bader_charge_e": 1.72, "gap_on_a_mesh_that_misses_the_band_edges_eV": 1.12}}, {"height_ang": -4.88, "segregation_energy_eV": {"r2SCAN": -0.001}, "r2SCAN": {"without_the_guest": {"stacking": "cubic", "neighbours_ang": "4 Sb at 2.655", "bader_charge_e": 0.38}, "neighbours_ang": "4 Sb at 2.927", "move_off_the_site_ang": 0.0, "bader_charge_e": 1.71, "gap_on_a_mesh_that_misses_the_band_edges_eV": 1.13}}, {"height_ang": 5.76, "segregation_energy_eV": {"r2SCAN": 0.003}, "r2SCAN": {"without_the_guest": {"stacking": "cubic", "neighbours_ang": "4 Sb at 2.655", "bader_charge_e": 0.38}, "neighbours_ang": "4 Sb at 2.929", "move_off_the_site_ang": 0.02, "bader_charge_e": 1.71, "gap_on_a_mesh_that_misses_the_band_edges_eV": 1.12}}, {"height_ang": -8.42, "role": "the reference", "stands_at_eV": 0.0, "r2SCAN": {"without_the_guest": {"stacking": "cubic", "neighbours_ang": "4 Sb at 2.655", "bader_charge_e": 0.38}, "neighbours_ang": "4 Sb at 2.929", "move_off_the_site_ang": 0.02, "bader_charge_e": 1.71, "gap_on_a_mesh_that_misses_the_band_edges_eV": 1.13}}], "change_in_the_fault's_energy_for_each_percent_of_those_sites_mJ_per_m2": {"about": "It's an estimate for dilute guests spread at random, with no segregation. One part sums the energies on the 3 atomic planes of Ga nearest the fault, and is uncertain by about 0.1, from the reference alone. The other is from the fault's own stress, as each per cent changes the lattice by +0.152%, taken as alike along all axes.", "r2SCAN": -1.4, "its_parts": {"from_the_sites": -1.8, "from_the_lattice": 0.4}}, "relaxation_volume_at_the_reference_from_the_cell's_pressure_r2SCAN_ang3": 26.3, "clean_fault_r2SCAN": {"energy_mJ_per_m2": 21.5, "expansion_along_the_normal_ang": 0.014, "volume_for_each_site_ang3": 28.85}, "perfect_crystal_r2SCAN": {"space_group": "F-43m (216)", "unstrained_cell_to_which_the_indices_refer": {"a_ang": 6.132, "b_ang": 6.132, "c_ang": 6.132, "alpha": 90.0, "beta": 90.0, "gamma": 90.0}, "bulk_modulus_at_fixed_shape_and_sites_GPa": 54, "unstrained_gap_eV": 0.42}, "structures_r2SCAN": {"about": "The atoms are those nearest the guest, in Å from it, with z along the fault's normal.", "cell_ang": [[13.009, -7.511, 0.0], [0.0, 15.021, 0.0], [0.0, 0.0, 35.433]], "at_a_height_of_-1.34_ang": ["Y 0.000 0.000 0.000", "Sb -0.003 -0.002 2.925", "Sb 2.377 1.372 -1.029", "Sb -0.001 -2.745 -1.028", "Sb -2.378 1.371 -1.028", "Ga 2.214 3.812 -0.044", "Ga 4.408 0.011 -0.044", "Ga -2.216 3.811 -0.043", "Ga -2.195 -3.824 -0.044", "Ga 2.193 -3.826 -0.044", "Ga -4.410 0.011 -0.044", "Ga 2.206 1.274 3.601", "Ga -0.003 -2.554 3.601", "Ga -2.213 1.274 3.602", "Ga 2.213 1.277 -3.657", "Ga -0.001 -2.557 -3.656", "Ga -2.215 1.277 -3.657"], "at_the_reference": ["Y 0.000 0.000 0.000", "Sb 2.384 1.375 -1.002", "Sb 0.001 -2.752 -1.002", "Sb -2.383 1.376 -1.003", "Sb 0.002 -0.001 2.930", "Ga -4.408 0.007 -0.021", "Ga 2.212 3.815 -0.021", "Ga -2.198 -3.822 -0.021", "Ga -2.210 3.815 -0.021", "Ga 4.410 0.007 -0.021", "Ga -2.205 -1.275 3.601", "Ga 2.200 -3.823 -0.021", "Ga 0.002 2.549 3.601", "Ga 2.209 -1.275 3.601", "Ga 0.001 -2.555 -3.631", "Ga 2.214 1.278 -3.631", "Ga -2.213 1.278 -3.632"]}, "run_times": ["r²SCAN relaxation of the perfect crystal, in the DFT code (2 atoms): 9 s on 8 vCPUs (AMD EPYC).", "r²SCAN relaxation of a fault, with single points of it and of the perfect crystal, in the DFT code (20 atoms): 244 s on 16 vCPUs (Intel Xeon).", "a search of a guest's sites and forms on the learned potential PET-MAD (240 atoms): 162 s on 16 vCPUs (AMD EPYC).", "r²SCAN runs of the wide cell without a guest, in the DFT code, 2 runs (240 atoms): 60 to 748 s each on 16 vCPUs (AMD EPYC, Intel Xeon).", "r²SCAN relaxation and single point of a guest at one site, in the DFT code, 5 runs (240 atoms): 1,026 to 4,424 s each on 16 vCPUs (AMD EPYC, Intel Xeon).", "HSE06 single points on r²SCAN's structures, in the DFT code (240 atoms): 147 s on one H100.", "PBEsol search for the perfect crystal's volume, in the DFT code (2 atoms): 5 s on 8 vCPUs (AMD EPYC).", "PBEsol single points on r²SCAN's structures, in the DFT code, 3 runs (240 atoms): 15 s each on one H100."]}